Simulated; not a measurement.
{"material": "I4₁/amd YVO₄(110) on 4H SiC(10-10)", "family": "junctions of semiconductors and insulators", "design": {"substrate": "SiC 4H", "film": "YVO4", "fit": 1}, "method": "One abrupt interface between two stoichiometric slabs in vacuum, at 0 K, with the film strained to the substrate. Indices are on the axes of each space group's standard setting. Each crystal was relaxed beforehand in r²SCAN+rVV10 in VASP. The learned potential PET-MAD ranked its faces and endings, and with D3 chose the arrangement, and but for magnetic metals and some other magnets set the film's thinning and inner displacements and each slab's far face, which DFT holds as they are. r²SCAN+rVV10 in our DFT code (PAW, 480 eV, dipole correction) relaxed up to 6 Å on each side of the interface, and the same atoms of each slab alone, for up to three pairs of endings. The values are those of the pair with the highest work of separation less the cost of its two cuts, which is the potential's less what the bare slabs gain in DFT. Band edges are those of the unstrained bulk crystals in HSE06, plus any spin–orbit shift from r²SCAN in VASP, lined up by the atoms' potentials in each slab's middle, and followed to the interface along any field there.", "check_against_measurements": {"summary": "The valence offsets were compared with published measurements on 103 pairs, whatever face was measured, and the conduction offsets on 40, many of them derived from measured gaps. They were 0.91 and 0.93 eV off (root mean square). Half of the valence offsets were within 0.38 eV, but 19 missed by over 1 eV, and the worst by 3.9 eV. Sorted afterwards, those with a face that is said to be made neutral by a partly filled plane, or with a warning of a field, did no better than predicting no change, and those with a gap of over 6 eV were about 1.2 eV off. The work and the dipole are unchecked. About a fifth of the library was added after this comparison: most of its magnets, ordered alloys and semimetals, every crystal of over 24 atoms, and those with Pr, Nd or a noble gas.", "properties": {"valence offset": {"bar": "missed, with a mean error in a change of 0.92 eV, against a bar of 0.35 and 1.76 for predicting no change", "least_change_taken_as_resolved": "0.95 eV"}, "conduction offset": {"bar": "missed, with a mean error in a change of 0.70 eV, against a bar of 0.35 and 1.42 for predicting no change", "least_change_taken_as_resolved": "0.95 eV"}}}, "known_limit": "Our DFT code often warns that a k-mesh, which is shifted off Γ, lacks the crystal's symmetry. For 107 bulk crystals with that warning, the HSE06 gaps were within 0.1 eV of VASP's. Its effect on the slabs is untested.", "warnings": ["Nothing tests how far the two crystals would react in time, or whether this interface could be grown. Other faces, endings or oxygen contents can give very different values."], "caution": "Some of these results are doubtful; see the notes after them.", "substrate": {"formula": "SiC", "space_group": "P6_3mc (4H)", "lattice_lengths_A": [3.074, 3.074, 10.063], "face": "(10-10)", "cells_in_the_ending": 1, "outer_planes_before_relaxing": "SiC, Si₂C₂ at 0.9 Å, SiC at 1.8 Å, SiC at 2.7 Å", "on_the_relaxed_bare_face": "each element's outermost atom lies at a depth of 0.0 Å for C and 0.1 Å for Si", "hse06_gap_eV": 3.14, "r2scan_rvv10_gap_without_spin_orbit_coupling_eV": 2.57, "spin_orbit_coupling_included": false, "bare_ionisation_energy_eV": 6.4, "bare_electron_affinity_eV": 3.26}, "film": {"formula": "YVO4", "space_group": "I4_1/amd", "lattice_lengths_A": [7.104, 7.104, 6.284], "face": "(110)", "cells_in_the_ending": 1, "outer_planes_before_relaxing": "O₂, YV at 0.9 Å, O₂ at 1.9 Å, O₂ at 2.5 Å", "on_the_relaxed_bare_face": "each element's outermost atom lies at a depth of 0.0 Å for O, 0.9 Å for V and 1.1 Å for Y", "note": "The lattice lengths are the unstrained crystal's, and the bare levels the strained film's.", "hse06_gap_eV": 4.45, "r2scan_rvv10_gap_without_spin_orbit_coupling_eV": 3.3, "spin_orbit_coupling_included": true, "bare_ionisation_energy_eV": 8.86, "bare_electron_affinity_eV": 4.41}, "fit": "2 cells of YVO₄(110) on 2 of SiC(10-10), with [001] along [1-210], in 61.9 Å² and 208 atoms; the film is strained by +0.2% and −2.2% in the plane and +0.8% along its normal", "values": {"valence_offset_eV": -2.71, "conduction_offset_eV": -1.39, "work_of_separation_J_per_m2": 1.9, "shortest_distance_across_A": 1.59, "interface_dipole_eV": -0.24, "alignment": "staggered (type II), with the lower conduction edge in YVO₄ and the higher valence edge in SiC"}, "standard_errors": {}, "definitions": {"valence_offset_eV": "The film's valence edge less the substrate's.", "conduction_offset_eV": "The film's conduction edge less the substrate's.", "work_of_separation_J_per_m2": "The energy to part the interface into two relaxed slabs, with the film still strained.", "shortest_distance_across_A": "The shortest distance between an atom of the substrate and one of the film.", "interface_dipole_eV": "How far joining raises the film's levels against the substrate's, from where a common vacuum level puts them."}, "search": ["the learned potential PET-MAD, with D3's dispersion, relaxed 32 placings, and has a work of separation of 2.10 J/m² for this one", "SiC ends, before relaxing and in one cell of its face, in SiC, Si₂C₂ at 0.9 Å, SiC at 1.8 Å, SiC at 2.7 Å", "YVO₄ ends, before relaxing and in one cell of its face, in O₂, YV at 0.9 Å, O₂ at 1.9 Å, O₂ at 2.5 Å"], "other_endings": [], "bonding": "shortest distance across 1.59 Å (O–Si, the film's atom first); contacts within 1.17 times their covalent radii and 0.7 Å of both atoms' shortest: O–Si 4.8 per nm² at 1.59–1.68 Å, V–C 1.6 per nm² at 2.02 Å, Y–C 1.6 per nm² at 2.47 Å", "structure": {"cell_A": [[6.148, 0.0, 0.0], [0.0, 10.063, 0.0], [0.0, 0.0, 51.84]], "symbols": "Si C Si Si C C Si C Si C Si Si C C Si C Si C Si Si C C Si C Si C Si Si C C Si C Si C Si Si C C Si C Si C Si Si C C Si C Si C Si Si C C Si C Si C Si Si C C Si C Si C Si Si C C Si C Si C Si Si C C Si C Si C Si Si C C Si C Si C Si Si C C Si C Si C Si Si C C Si C Si C Si Si C C Si C O O Y V O O O O Y V O O O O Y V O O O O Y V O O O O Y V O O O O Y V O O O O Y V O O O O Y V O O O O Y V O O O O Y V O O O O Y V O O O O Y V O O O O Y V O O O O Y V O O O O Y V O O O O Y V O O", "substrate_atoms": 112, "positions_from_the_learned_potential_A": [[1.54, 2.4, 6.72], [1.54, 0.69, 6.66], [3.07, 9.98, 7.27], [3.07, 5.07, 7.57], [3.07, 8.19, 7.5], [3.07, 3.26, 7.28], [1.54, 7.62, 8.24], [1.54, 5.69, 8.31], [0.0, 2.47, 9.22], [6.15, 0.63, 9.19], [1.54, 0.0, 10.06], [1.54, 5.05, 10.12], [1.54, 8.18, 10.09], [1.54, 3.17, 10.04], [3.07, 7.58, 10.95], [3.07, 5.66, 10.96], [1.54, 2.52, 11.85], [1.54, 0.62, 11.85], [3.07, 0.0, 12.74], [3.07, 5.03, 12.74], [3.07, 8.18, 12.74], [3.07, 3.15, 12.74], [1.54, 7.55, 13.62], [1.54, 5.66, 13.62], [0.0, 2.52, 14.51], [0.0, 0.62, 14.51], [1.54, 0.0, 15.4], [1.54, 5.03, 15.4], [1.54, 8.18, 15.4], [1.54, 3.15, 15.4], [3.07, 7.55, 16.29], [3.07, 5.66, 16.29], [1.54, 2.52, 17.17], [1.54, 0.62, 17.17], [3.07, 0.0, 18.06], [3.07, 5.03, 18.06], [3.07, 8.18, 18.06], [3.07, 3.15, 18.06], [1.54, 7.55, 18.95], [1.54, 5.66, 18.95], [0.0, 2.53, 19.85], [0.0, 0.63, 19.84], [1.54, 0.03, 20.75], [1.54, 5.02, 20.73], [1.53, 8.2, 20.71], [1.54, 3.14, 20.71], [3.06, 7.54, 21.57], [3.07, 5.67, 21.62], [1.51, 2.54, 22.57], [1.53, 0.63, 22.55], [6.11, 10.04, 23.35], [0.0, 4.98, 23.43], [0.0, 8.17, 23.33], [6.14, 3.19, 23.31], [1.51, 7.53, 24.29], [1.53, 5.66, 24.32], [4.61, 2.4, 6.72], [4.61, 0.69, 6.66], [6.15, 9.98, 7.27], [6.15, 5.07, 7.57], [6.15, 8.19, 7.5], [6.15, 3.26, 7.28], [4.61, 7.62, 8.24], [4.61, 5.69, 8.31], [3.07, 2.47, 9.22], [3.07, 0.63, 9.19], [4.61, 0.0, 10.06], [4.61, 5.05, 10.12], [4.61, 8.18, 10.09], [4.61, 3.17, 10.04], [6.15, 7.58, 10.95], [6.15, 5.66, 10.96], [4.61, 2.52, 11.85], [4.61, 0.62, 11.85], [6.15, 0.0, 12.74], [6.15, 5.03, 12.74], [6.15, 8.18, 12.74], [6.15, 3.15, 12.74], [4.61, 7.55, 13.62], [4.61, 5.66, 13.62], [3.07, 2.52, 14.51], [3.07, 0.62, 14.51], [4.61, 0.0, 15.4], [4.61, 5.03, 15.4], [4.61, 8.18, 15.4], [4.61, 3.15, 15.4], [6.15, 7.55, 16.29], [6.15, 5.66, 16.29], [4.61, 2.52, 17.17], [4.61, 0.62, 17.17], [6.15, 0.0, 18.06], [6.15, 5.03, 18.06], [6.15, 8.18, 18.06], [6.15, 3.15, 18.06], [4.61, 7.55, 18.95], [4.61, 5.66, 18.95], [3.07, 2.52, 19.85], [3.07, 0.62, 19.84], [4.61, 0.02, 20.72], [4.62, 5.02, 20.74], [4.6, 8.19, 20.72], [4.61, 3.14, 20.71], [0.01, 7.52, 21.56], [0.01, 5.66, 21.6], [4.63, 2.54, 22.56], [4.61, 0.63, 22.49], [3.1, 0.03, 23.39], [3.07, 5.01, 23.44], [3.05, 8.2, 23.38], [3.07, 3.22, 23.17], [4.61, 7.42, 23.91], [4.62, 5.7, 24.24], [5.07, 3.4, 45.18], [4.47, 6.92, 45.17], [3.24, 2.65, 44.06], [3.24, 7.68, 44.31], [5.27, 1.63, 43.34], [4.28, 8.71, 43.35], [2.77, 1.09, 42.54], [0.63, 9.24, 42.55], [4.77, 0.13, 41.69], [1.7, 0.13, 41.63], [2.78, 9.27, 40.71], [0.62, 1.05, 40.7], [5.24, 8.6, 40.05], [4.31, 1.72, 40.04], [3.24, 7.68, 39.11], [3.24, 2.65, 39.1], [5.23, 6.76, 38.16], [4.32, 3.57, 38.16], [5.86, 1.05, 37.52], [3.69, 9.28, 37.52], [1.7, 0.13, 36.57], [4.77, 0.13, 36.58], [5.85, 9.3, 35.62], [3.7, 1.02, 35.62], [5.23, 3.54, 35.0], [4.31, 6.78, 35.0], [3.24, 2.65, 34.05], [3.24, 7.68, 34.04], [5.23, 1.73, 33.09], [4.32, 8.6, 33.1], [2.78, 1.05, 32.46], [0.61, 9.28, 32.46], [4.77, 0.13, 31.51], [1.7, 0.13, 31.52], [2.77, 9.24, 30.59], [0.62, 1.04, 30.53], [5.18, 8.51, 29.95], [4.29, 1.67, 29.9], [3.21, 7.69, 28.94], [3.23, 2.64, 29.01], [5.23, 6.89, 27.89], [4.36, 3.66, 28.23], [5.68, 1.18, 27.32], [3.74, 9.34, 27.26], [1.53, 0.11, 26.57], [4.61, 0.34, 26.28], [6.0, 0.36, 24.96], [3.21, 0.57, 24.99], [2.0, 8.43, 45.18], [1.4, 1.89, 45.17], [0.16, 7.68, 44.06], [0.16, 2.65, 44.31], [2.2, 6.66, 43.34], [1.2, 3.68, 43.35], [5.84, 6.13, 42.54], [3.7, 4.21, 42.55], [1.7, 5.16, 41.69], [4.77, 5.16, 41.63], [5.85, 4.24, 40.71], [3.69, 6.08, 40.7], [2.16, 3.57, 40.05], [1.23, 6.75, 40.04], [0.16, 2.65, 39.11], [0.16, 7.68, 39.1], [2.15, 1.73, 38.16], [1.25, 8.6, 38.16], [2.78, 6.08, 37.52], [0.61, 4.24, 37.52], [4.77, 5.16, 36.57], [1.7, 5.16, 36.58], [2.77, 4.27, 35.62], [0.62, 6.05, 35.62], [2.16, 8.57, 35.0], [1.23, 1.75, 35.0], [0.16, 7.68, 34.05], [0.16, 2.65, 34.04], [2.15, 6.76, 33.09], [1.25, 3.57, 33.1], [5.86, 6.08, 32.46], [3.69, 4.24, 32.46], [1.7, 5.16, 31.51], [4.77, 5.16, 31.52], [5.86, 4.22, 30.6], [3.71, 6.06, 30.52], [2.13, 3.55, 29.92], [1.22, 6.66, 29.79], [0.16, 2.67, 29.0], [0.14, 7.69, 28.99], [2.17, 1.78, 27.99], [1.24, 8.8, 28.31], [2.72, 6.08, 27.14], [0.55, 4.24, 27.08], [4.74, 5.13, 26.63], [1.85, 4.96, 26.19], [3.0, 3.82, 25.88], [1.42, 8.22, 25.72]], "relaxed_positions_A": [[1.54, 2.4, 6.72], [1.54, 0.69, 6.66], [3.07, 9.98, 7.27], [3.07, 5.07, 7.57], [3.07, 8.19, 7.5], [3.07, 3.26, 7.28], [1.54, 7.62, 8.24], [1.54, 5.69, 8.31], [0.0, 2.47, 9.22], [6.15, 0.63, 9.19], [1.54, 0.0, 10.06], [1.54, 5.05, 10.12], [1.54, 8.18, 10.09], [1.54, 3.17, 10.04], [3.07, 7.58, 10.95], [3.07, 5.66, 10.96], [1.54, 2.52, 11.85], [1.54, 0.62, 11.85], [3.07, 0.0, 12.74], [3.07, 5.03, 12.74], [3.07, 8.18, 12.74], [3.07, 3.15, 12.74], [1.54, 7.55, 13.62], [1.54, 5.66, 13.62], [0.0, 2.52, 14.51], [0.0, 0.62, 14.51], [1.54, 0.0, 15.4], [1.54, 5.03, 15.4], [1.54, 8.18, 15.4], [1.54, 3.15, 15.4], [3.07, 7.55, 16.29], [3.07, 5.66, 16.29], [1.54, 2.52, 17.17], [1.54, 0.62, 17.17], [3.07, 0.0, 18.06], [3.07, 5.03, 18.06], [3.07, 8.18, 18.06], [3.07, 3.15, 18.06], [1.54, 7.55, 18.95], [1.54, 5.66, 18.95], [-0.0, 2.52, 19.84], [0.0, 0.63, 19.84], [1.54, 0.02, 20.74], [1.54, 5.02, 20.73], [1.54, 8.2, 20.72], [1.53, 3.14, 20.72], [3.06, 7.55, 21.58], [3.06, 5.67, 21.61], [1.49, 2.53, 22.58], [1.53, 0.63, 22.56], [6.12, 10.05, 23.35], [0.01, 4.98, 23.44], [0.01, 8.18, 23.34], [6.14, 3.17, 23.38], [1.52, 7.54, 24.3], [1.53, 5.67, 24.34], [4.61, 2.4, 6.72], [4.61, 0.69, 6.66], [6.15, 9.98, 7.27], [6.15, 5.07, 7.57], [6.15, 8.19, 7.5], [6.15, 3.26, 7.28], [4.61, 7.62, 8.24], [4.61, 5.69, 8.31], [3.07, 2.47, 9.22], [3.07, 0.63, 9.19], [4.61, 0.0, 10.06], [4.61, 5.05, 10.12], [4.61, 8.18, 10.09], [4.61, 3.17, 10.04], [6.15, 7.58, 10.95], [6.15, 5.66, 10.96], [4.61, 2.52, 11.85], [4.61, 0.62, 11.85], [6.15, 0.0, 12.74], [6.15, 5.03, 12.74], [6.15, 8.18, 12.74], [6.15, 3.15, 12.74], [4.61, 7.55, 13.62], [4.61, 5.66, 13.62], [3.07, 2.52, 14.51], [3.07, 0.62, 14.51], [4.61, 0.0, 15.4], [4.61, 5.03, 15.4], [4.61, 8.18, 15.4], [4.61, 3.15, 15.4], [6.15, 7.55, 16.29], [6.15, 5.66, 16.29], [4.61, 2.52, 17.17], [4.61, 0.62, 17.17], [6.15, 0.0, 18.06], [6.15, 5.03, 18.06], [6.15, 8.18, 18.06], [6.15, 3.15, 18.06], [4.61, 7.55, 18.95], [4.61, 5.66, 18.95], [3.07, 2.52, 19.85], [3.07, 0.63, 19.84], [4.61, 0.01, 20.72], [4.61, 5.02, 20.74], [4.61, 8.18, 20.72], [4.61, 3.14, 20.71], [0.01, 7.52, 21.56], [0.01, 5.65, 21.62], [4.65, 2.54, 22.55], [4.61, 0.63, 22.49], [3.09, 0.04, 23.39], [3.07, 5.02, 23.43], [3.05, 8.21, 23.4], [3.07, 3.22, 23.18], [4.61, 7.44, 23.92], [4.62, 5.71, 24.22], [5.08, 3.41, 45.16], [4.48, 6.92, 45.15], [3.24, 2.65, 44.04], [3.24, 7.69, 44.29], [5.28, 1.64, 43.32], [4.28, 8.72, 43.33], [2.78, 1.1, 42.52], [0.64, 9.25, 42.53], [4.78, 0.14, 41.66], [1.71, 0.14, 41.61], [2.78, 9.27, 40.69], [0.62, 1.05, 40.68], [5.24, 8.61, 40.02], [4.31, 1.72, 40.02], [3.24, 7.68, 39.09], [3.24, 2.65, 39.08], [5.23, 6.77, 38.14], [4.33, 3.57, 38.14], [5.86, 1.06, 37.5], [3.7, 9.28, 37.5], [1.7, 0.14, 36.55], [4.78, 0.14, 36.56], [5.85, 9.31, 35.6], [3.7, 1.03, 35.59], [5.24, 3.54, 34.98], [4.31, 6.79, 34.98], [3.24, 2.65, 34.02], [3.24, 7.68, 34.02], [5.23, 1.74, 33.07], [4.33, 8.6, 33.07], [2.79, 1.06, 32.44], [0.62, 9.28, 32.44], [4.78, 0.14, 31.49], [1.7, 0.14, 31.49], [2.77, 9.24, 30.58], [0.63, 1.06, 30.53], [5.19, 8.51, 29.96], [4.29, 1.68, 29.92], [3.23, 7.71, 28.87], [3.24, 2.65, 29.01], [5.25, 6.89, 27.89], [4.37, 3.66, 28.23], [5.71, 1.18, 27.36], [3.73, 9.35, 27.24], [1.54, 0.1, 26.54], [4.62, 0.39, 26.28], [5.99, 0.35, 24.97], [3.19, 0.57, 24.98], [2.0, 8.44, 45.16], [1.4, 1.89, 45.15], [0.17, 7.68, 44.04], [0.17, 2.66, 44.29], [2.2, 6.67, 43.32], [1.21, 3.68, 43.33], [5.85, 6.13, 42.52], [3.71, 4.22, 42.53], [1.71, 5.17, 41.66], [4.78, 5.17, 41.61], [5.86, 4.24, 40.69], [3.7, 6.09, 40.68], [2.17, 3.58, 40.02], [1.24, 6.75, 40.02], [0.17, 2.65, 39.09], [0.17, 7.68, 39.08], [2.16, 1.74, 38.14], [1.25, 8.6, 38.14], [2.79, 6.09, 37.5], [0.62, 4.25, 37.5], [4.78, 5.17, 36.55], [1.7, 5.17, 36.56], [2.78, 4.28, 35.6], [0.63, 6.06, 35.59], [2.17, 8.58, 34.98], [1.24, 1.76, 34.98], [0.17, 7.68, 34.02], [0.17, 2.65, 34.02], [2.16, 6.77, 33.07], [1.25, 3.57, 33.07], [5.86, 6.09, 32.44], [3.7, 4.25, 32.44], [1.7, 5.17, 31.49], [4.78, 5.17, 31.49], [5.86, 4.22, 30.59], [3.72, 6.08, 30.51], [2.15, 3.55, 29.93], [1.23, 6.67, 29.8], [0.18, 2.67, 28.96], [0.15, 7.7, 28.98], [2.18, 1.78, 27.99], [1.24, 8.81, 28.31], [2.76, 6.09, 27.16], [0.58, 4.25, 27.12], [4.76, 5.11, 26.6], [1.87, 4.96, 26.21], [3.01, 3.82, 25.9], [1.44, 8.2, 25.74]], "largest_force_eV_per_A": 0.067}, "notes_on_the_results": {"warnings": ["Alone, the slab of SiC has states deep in its gap, as a face that isn't fully reconstructed does. Its bare levels, the dipole and the work may therefore be far from a real surface's, and so may the line-up where the crystals hardly bond.", "The joined cell has next to no gap in r²SCAN, so the offsets depend on how the states there are filled.", "The joined cell has rearranged, moving an atom of O in YVO₄ by 2.3 Å, and another search could end elsewhere.", "The crystals have begun to react or mix, and the values include that. These atoms have lost at least half of their shortest bonds to their own crystal, and are bonded to the other: 1 O of YVO₄ (from V to Si)."]}, "run_times": ["structure search with the learned potential PET-MAD and D3 (208 atoms): 623 s on 16 vCPUs (Intel Xeon).", "r²SCAN+rVV10 potentials and edges of a bulk crystal in our DFT code, 2 runs (8 to 12 atoms): 9 s each on 16 vCPUs (AMD EPYC).", "HSE06 band edges of a bulk crystal in our DFT code, 2 runs (8 to 12 atoms): 6 to 21 s each on 16 vCPUs (AMD EPYC, Intel Xeon).", "r²SCAN+rVV10 relaxation of a slab in our DFT code, 3 runs (96 to 208 atoms): 87 to 727 s each on 16 vCPUs (AMD EPYC, Intel Xeon).", "r²SCAN+rVV10 single point of a slab in our DFT code, 3 runs (96 to 208 atoms): 80 to 308 s each on 16 vCPUs (Intel Xeon)."]}